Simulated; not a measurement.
{"material": "I4₁/amd YSi₂(001) on P6₃mc ZnS(10-10) [4H polytype]", "family": "metals on semiconductors and insulators", "design": {"substrate": "ZnS P6_3mc", "film": "YSi2", "fit": 1}, "method": "One abrupt interface between two stoichiometric slabs in vacuum, at 0 K, with the film strained to the substrate. Indices are on the axes of each space group's standard setting. Each crystal was relaxed beforehand in r²SCAN+rVV10 in VASP. The learned potential PET-MAD ranked its faces and endings, and with D3 chose the arrangement, and but for magnetic metals and some other magnets set the film's thinning and inner displacements and each slab's far face, which DFT holds as they are. r²SCAN+rVV10 in our DFT code (PAW, 480 eV, dipole correction) relaxed up to 6 Å on each side of the interface, and the same atoms of each slab alone, for up to three pairs of endings. The values are those of the pair with the highest work of separation less the cost of its two cuts, which is the potential's less what the bare slabs gain in DFT. Band edges are those of the unstrained bulk crystals in HSE06, plus any spin–orbit shift from r²SCAN in VASP, lined up by the atoms' potentials in each slab's middle, and followed to the interface along any field there.", "check_against_measurements": {"summary": "The barriers were compared with published measurements on 249 pairs, whatever face was measured and with a pair's two barriers related by its measured gap, and were 0.45 eV off for electrons and 0.53 for holes (root mean square), with the largest misses on wide gaps. Their differences between two substrates under one metal beat predicting none, though for electrons only narrowly without the gaps of over 5 eV, but those between two metals on one substrate didn't: they were 0.44 eV off against 0.38, though 70% of those measured at 0.2 eV or more had the right sign. The works were compared with those of 62 pairs, mostly from liquid drops on ceramics or glass and then raised by 28% (the median by which the solid metals' calculated surface energies exceed their liquids' measured surface tensions), and were 0.76 J/m² too high on average, most of all on nitrides, SiC and diamond, and their differences were worse than predicting none (1.04 against 0.54 J/m²). The dipole is unchecked. Where two metals' barriers were calculated to differ by 0.65 eV or more, the measured difference was typically a third of that, so a ranking of metals is the calculation's, and may not hold in real contacts. The 25 electron barriers that were calculated at 0.6 eV or less, with 1.5 eV or more for holes, were 0.5 eV too low on average. About a fifth of the library was added after this comparison: most of its magnets, ordered alloys and semimetals, every crystal of over 24 atoms, and those with Pr, Nd or a noble gas. Eleven electron barriers with those metals, seven of them Cr's, were then 0.77 eV off, or 0.43 without Cr on BN, which was 2.2 eV too low. Three more were stopped unfinished.", "properties": {"electron barrier": {"bar": "missed, with an error in a change of substrate of 0.63 eV, against a bar of 0.40 and 1.31 for predicting no change", "least_change_taken_as_resolved": "0.65 eV"}, "hole barrier": {"bar": "missed, with an error in a change of substrate of 0.80 eV, against a bar of 0.40 and 1.71 for predicting no change", "least_change_taken_as_resolved": "0.8 eV"}}, "failed": {"a barrier's change between two metals on one substrate": "an error of 0.44 eV, against a bar of 0.40 and 0.38 for predicting no change", "work of separation": "an error in a change of 1.04 J/m², against a bar of 0.45 and 0.54 for predicting no change"}}, "known_limit": "Against measurements of liquid metals on crystals with a gap, this method's works of separation did worse than predicting no change. They are those of ideal, clean faces, and can be many times the measured ones, above all on diamond, SiC and nitrides.", "warnings": ["Nothing tests how far the two crystals would react in time, or whether this interface could be grown. Other faces, endings or oxygen contents can give very different values."], "substrate": {"formula": "ZnS", "space_group": "P6_3mc", "lattice_lengths_A": [3.796, 3.796, 12.425], "face": "(10-10)", "cells_in_the_ending": 1, "outer_planes_before_relaxing": "ZnS, Zn₂S₂ at 1.1 Å, ZnS at 2.2 Å", "on_the_relaxed_bare_face": "each element's outermost atom lies at a depth of 0.0 Å for S and 0.7 Å for Zn", "hse06_gap_eV": 3.44, "r2scan_rvv10_gap_without_spin_orbit_coupling_eV": 2.73, "spin_orbit_coupling_included": true, "bare_ionisation_energy_eV": 6.83, "bare_electron_affinity_eV": 3.39}, "film": {"formula": "YSi2", "space_group": "I4_1/amd", "lattice_lengths_A": [3.953, 3.953, 14.593], "face": "(001)", "cells_in_the_ending": 1, "outer_planes_before_relaxing": "Si, Y at 1.2 Å, Si at 2.4 Å", "on_the_relaxed_bare_face": "each element's outermost atom lies at a depth of 0.0 Å for Si and 1.1 Å for Y", "note": "The lattice lengths are the unstrained crystal's, and the bare levels the strained film's.", "bare_work_function_eV": 4.55}, "fit": "3 cells of YSi₂(001) on 1 of ZnS(10-10), with [010] along [1-210], in 47.2 Å² and 84 atoms; the film is strained by +4.8% and −4.0% in the plane and −0.1% along its normal", "values": {"electron_barrier_eV": 1.78, "hole_barrier_eV": 1.66, "work_of_separation_J_per_m2": 0.74, "shortest_distance_across_A": 2.51, "interface_dipole_eV": -0.62}, "standard_errors": {}, "definitions": {"electron_barrier_eV": "The substrate's conduction edge less the Fermi level.", "hole_barrier_eV": "The Fermi level less the substrate's valence edge.", "work_of_separation_J_per_m2": "The energy to part the interface into two relaxed slabs, with the film still strained.", "shortest_distance_across_A": "The shortest distance between an atom of the substrate and one of the film.", "interface_dipole_eV": "How far joining raises the film's levels against the substrate's, from where a common vacuum level puts them."}, "search": ["the learned potential PET-MAD, with D3's dispersion, relaxed 32 placings, and has a work of separation of 0.80 J/m² for this one", "ZnS ends, before relaxing and in one cell of its face, in ZnS, Zn₂S₂ at 1.1 Å, ZnS at 2.2 Å", "YSi₂ ends, before relaxing and in one cell of its face, in Si, Y at 1.2 Å, Si at 2.4 Å", "this ZnS is the 4H polytype, with four planes of anions to a repeat"], "other_endings": [], "bonding": "shortest distance across 2.51 Å (Si–S, the film's atom first); contacts within 1.17 times their covalent radii and 0.7 Å of both atoms' shortest: Si–S 2.1 per nm² at 2.51 Å, Si–Zn 6.4 per nm² at 2.53–2.63 Å, Y–S 2.1 per nm² at 2.72 Å", "structure": {"cell_A": [[3.796, 0.0, 0.0], [0.0, 12.425, 0.0], [0.0, 0.0, 48.0]], "symbols": "Zn S Zn Zn S S Zn S Zn S Zn Zn S S Zn S Zn S Zn Zn S S Zn S Zn S Zn Zn S S Zn S Zn S Zn Zn S S Zn S Zn S Zn Zn S S Zn S Si Y Si Si Y Si Si Y Si Si Y Si Si Y Si Si Y Si Si Y Si Si Y Si Si Y Si Si Y Si Si Y Si Si Y Si", "substrate_atoms": 48, "positions_from_the_learned_potential_A": [[3.8, 2.66, 8.03], [3.79, 0.62, 7.35], [1.89, 12.23, 8.41], [1.89, 6.01, 9.16], [1.9, 9.95, 8.48], [1.9, 3.84, 8.58], [3.79, 9.54, 9.63], [3.79, 7.03, 9.74], [1.9, 2.98, 10.86], [1.9, 0.69, 10.73], [3.79, 12.41, 11.88], [0.0, 6.2, 11.95], [3.8, 10.08, 11.91], [3.8, 3.87, 11.87], [1.9, 9.32, 12.99], [1.9, 6.99, 12.99], [0.0, 3.11, 14.08], [0.0, 0.78, 14.08], [1.9, 12.42, 15.18], [1.9, 6.21, 15.18], [1.9, 10.1, 15.18], [1.9, 3.89, 15.18], [3.8, 9.32, 16.27], [3.8, 6.99, 16.27], [1.9, 3.11, 17.37], [1.9, 0.78, 17.37], [0.0, 12.42, 18.47], [0.0, 6.21, 18.47], [0.0, 10.1, 18.47], [0.0, 3.89, 18.47], [1.9, 9.32, 19.56], [1.9, 6.99, 19.56], [0.0, 3.11, 20.66], [0.0, 0.78, 20.66], [1.9, 0.05, 21.82], [1.9, 6.14, 21.69], [1.9, 10.14, 21.73], [1.9, 3.83, 21.82], [0.0, 9.34, 22.78], [3.8, 7.02, 22.65], [1.9, 3.08, 24.06], [1.9, 0.75, 24.09], [0.01, 12.39, 25.23], [0.0, 6.16, 24.75], [0.0, 10.07, 24.98], [0.0, 3.88, 25.13], [1.9, 9.17, 26.12], [1.9, 6.88, 25.79], [1.89, 4.69, 40.65], [3.79, 2.62, 39.58], [1.89, 4.69, 38.35], [1.9, 2.62, 37.19], [3.79, 4.69, 35.94], [1.89, 2.62, 34.88], [3.79, 2.62, 33.52], [1.89, 4.69, 32.45], [3.79, 2.66, 31.2], [3.79, 4.7, 29.95], [1.9, 2.62, 28.88], [3.79, 0.56, 27.71], [1.89, 0.55, 40.65], [3.79, 10.9, 39.58], [1.89, 0.55, 38.35], [1.9, 10.9, 37.19], [3.79, 0.55, 35.94], [1.89, 10.91, 34.88], [3.79, 10.91, 33.52], [1.89, 0.57, 32.42], [3.79, 10.92, 31.23], [3.79, 0.57, 30.02], [1.9, 10.92, 28.97], [3.79, 8.96, 27.89], [1.89, 8.83, 40.65], [3.79, 6.76, 39.58], [1.89, 8.83, 38.35], [1.9, 6.76, 37.19], [3.79, 8.84, 35.94], [1.89, 6.77, 34.88], [3.79, 6.77, 33.52], [1.89, 8.82, 32.48], [3.79, 6.7, 31.2], [3.79, 8.8, 30.15], [1.89, 6.63, 28.48], [3.79, 4.45, 27.53]], "relaxed_positions_A": [[3.8, 2.66, 8.03], [3.79, 0.62, 7.35], [1.89, 12.23, 8.41], [1.89, 6.01, 9.16], [1.9, 9.95, 8.48], [1.9, 3.84, 8.58], [3.79, 9.54, 9.63], [3.79, 7.03, 9.74], [1.9, 2.98, 10.86], [1.9, 0.69, 10.73], [3.79, 12.41, 11.88], [0.0, 6.2, 11.95], [3.8, 10.08, 11.91], [3.8, 3.87, 11.87], [1.9, 9.32, 12.99], [1.9, 6.99, 12.99], [0.0, 3.11, 14.08], [0.0, 0.78, 14.08], [1.9, 12.42, 15.18], [1.9, 6.21, 15.18], [1.9, 10.1, 15.18], [1.9, 3.89, 15.18], [3.8, 9.32, 16.27], [3.8, 6.99, 16.27], [1.9, 3.11, 17.37], [1.9, 0.78, 17.37], [0.0, 12.42, 18.47], [0.0, 6.21, 18.47], [0.0, 10.1, 18.47], [0.0, 3.89, 18.47], [1.9, 9.32, 19.56], [1.9, 6.99, 19.56], [0.0, 3.11, 20.66], [0.0, 0.78, 20.66], [1.9, 0.04, 21.81], [1.9, 6.15, 21.7], [1.9, 10.14, 21.73], [1.9, 3.84, 21.81], [0.0, 9.33, 22.78], [3.8, 7.01, 22.67], [1.9, 3.08, 24.05], [1.9, 0.75, 24.07], [0.0, 12.39, 25.22], [-0.0, 6.15, 24.78], [0.0, 10.07, 24.98], [-0.0, 3.87, 25.13], [1.9, 9.17, 26.12], [1.9, 6.89, 25.83], [1.9, 4.72, 40.67], [3.8, 2.65, 39.61], [1.9, 4.72, 38.37], [1.9, 2.65, 37.21], [3.79, 4.72, 35.97], [1.9, 2.65, 34.9], [3.79, 2.65, 33.55], [1.89, 4.69, 32.43], [3.79, 2.63, 31.21], [3.79, 4.68, 29.96], [1.89, 2.6, 28.9], [3.79, 0.57, 27.67], [1.9, 0.58, 40.67], [3.8, 10.93, 39.61], [1.9, 0.57, 38.37], [1.9, 10.93, 37.21], [3.79, 0.58, 35.97], [1.9, 10.94, 34.9], [3.79, 10.94, 33.55], [1.89, 0.6, 32.36], [3.79, 10.96, 31.24], [3.79, 0.57, 29.97], [1.89, 10.94, 28.99], [3.79, 8.96, 27.93], [1.9, 8.86, 40.67], [3.8, 6.79, 39.61], [1.9, 8.86, 38.37], [1.9, 6.79, 37.21], [3.79, 8.86, 35.97], [1.9, 6.79, 34.9], [3.79, 6.79, 33.55], [1.89, 8.86, 32.48], [3.79, 6.68, 31.2], [3.79, 8.8, 30.18], [1.89, 6.64, 28.54], [3.79, 4.45, 27.57]], "largest_force_eV_per_A": 0.016}, "run_times": ["structure search with the learned potential PET-MAD and D3 (84 atoms): 114 s on 16 vCPUs (AMD EPYC).", "r²SCAN+rVV10 potentials and edges of a bulk crystal in our DFT code (8 atoms): 7 s on 16 vCPUs (AMD EPYC).", "HSE06 band edges of a bulk crystal in our DFT code (8 atoms): 20 s on 16 vCPUs (Intel Xeon).", "r²SCAN+rVV10 relaxation of a slab in our DFT code, 3 runs (36 to 84 atoms): 30 to 128 s each on 16 vCPUs (AMD EPYC).", "r²SCAN+rVV10 single point of a slab in our DFT code, 3 runs (36 to 84 atoms): 44 to 273 s each on 16 vCPUs (Intel Xeon)."]}